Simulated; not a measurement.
{"reaction": "MoCl5 + GeH3 → MoCl4 + GeH3Cl", "what": "Abstraction in the gas: GeH3 takes Cl from Mo.", "about": "One reaction of two uncharged molecules in the gas. The first is a precursor for atomic layer or chemical vapour deposition, a fragment of one or the product of its earlier exchanges, and the other a co-reactant, etchant, by-product or radical that it may meet. Such reactions run where doses overlap, and are only analogues of those on a surface. The reaction was listed by rule, so the same pair may react faster in another way, and its molecules may never have been made. Each is taken as a monomer, though some, such as BH3 and many of Al's, dimerise. Formulas show which atoms are joined, and no multiple bonds.", "method": {"program": "PySCF 2.15.1, in Gaussian basis sets with density fitting. Elements beyond Kr have scalar-relativistic core potentials, and lighter ones no relativity.", "search": "The learned potential OrbMol-v2 searched each molecule's shapes, conformers and spins. It sought the path from random guesses with the bonds half made, and by drawing the free molecules together, and followed each saddle down on both sides. Isomers of one complex are taken to interconvert freely.", "structures": "The lowest few forms of each molecule and the lowest path's saddles were relaxed in ωB97X-D3(BJ), in def2-TZVP with def2-SVP on C and H. So were that path's intermediates, and the reactants' complex and the deepest one where the potential binds them by over 34 kJ/mol, in one whole spin. That functional also gave the harmonic vibrations (by finite differences), the dipoles, the Mayer bond orders and the Hirshfeld charges, whose free atoms are spherical, spin-restricted Hartree–Fock ones.", "energies": "Single points on those structures in def2-TZVPD, with no counterpoise correction. ωB97M-V is the main method, and each molecule has the spin that is lowest in it. Open shells are unrestricted, and so is a singlet saddle, pair's complex or molecule with a partly filled d shell, where ωB97X-D3(BJ) finds that lower. Those states were tested for stability only in that functional, from which the others start. The d⁰ molecules of Cr, Ru and Os were tested too, unless a doubt says otherwise, but are taken as open shells only where all four functionals prefer that by 8 kJ/mol or more, since exact exchange favours it. Other singlet molecules are restricted and untested. r²SCAN has no exact exchange, and usually puts barriers too low. Spin–orbit coupling is left out, but for the levels of free O, OH and halogen atoms, which are from separate first-order PBE0 runs in our DFT code.", "CCSD(T)": "On restricted Hartree–Fock orbitals with a frozen core, in def2-TZVPP, plus MP2's change on going to def2-QZVPP. It isn't extrapolated to a complete basis. Transition metals' outer s and p shells, and the d shells of Ga to Br and In to I, are correlated in these valence bases with no counterpoise correction, which overbinds their saddles and complexes (by up to 26 kJ/mol, or 39%, in a few tests in MP2).", "thermal_terms": "Ideal gases at 1 bar, of rigid rotors with unscaled harmonic vibrations, each in one conformer. The entropy of modes under about 100 cm⁻¹ is damped by Grimme's formula. All the methods share these terms.", "rates": "Transition-state theory from the free reactants over each saddle, with Eckart's tunnelling. That is in series with their meeting, as hard spheres 5 Å across, and with the products' parting, by detailed balance with such a meeting (or for a single product, with its falling apart at kT/h). They're forward rates, in the limit of high pressure, with any complex in a steady state. An error of 10 kJ/mol changes one eightfold at 300 °C. The shared entropies' error can be tenfold too, and isn't in the spread."}, "known_errors": ["Against measurements on small molecules, ωB97M-V missed three of our five marks. Its reaction enthalpies are off by 7 kJ/mol on average (8%) in 27 cases with no transition metal, which passed, and by 20 (24%) in 14 with one, which missed. Its 16 rates of abstraction are off threefold on average, which passed. Its 12 other rates are off twentyfold, and their changes between like cases by 106%, which missed. The worst are its only two of transition metals: Ti(NMe2)4 with NH3 is ten million times too slow, for no known reason, and Fe(CO)4 with H2, which changes spin, 20,000 times too fast. Its 20 activation energies are off by 7 kJ/mol (42%), which missed. In that order CCSD(T), which lacks that Ti case, is off by 6%, 16%, elevenfold, eightfold and 21%. Four more cases have no calculated rate. Nearly all the rates are of silanes and germanes, and none is of Mo, W, Ru, Rh or Ir, nor of an exchange between centres, a silylation, an addition to an oxo or a transfer of O.", "In 47 random cases with a rate, most of them small, a separate search from other random starts gave one over ten times higher in 1 (2%), by 300,000 times, and over ten times lower in 2.", "DFT refines only the potential's lowest saddle for a stage, unless that fails. "], "molecules": {"MoCl5": {"spin": "doublet", "reacting_bonds": ["Mo–Cl 2.28 Å, order 1.13"], "charges_e": ["Mo +0.65"], "dipole_D": 1.23, "symmetry_number": 2}, "GeH3": {"spin": "doublet", "dipole_D": 0.02, "symmetry_number": 3}, "MoCl4": {"spin": "triplet", "other_spins_over_it_kJ_mol": {"singlet, as one determinant that mixes spins (⟨S²⟩ is 1.00 in ωB97M-V), so the pure spin's gap can be twice this": {"ωB97M-V": 33.9, "PW6B95-D3(BJ)": 32.3, "PBE0-D3(BJ)": 35.2, "r²SCAN-D4": 42.2}}, "charges_e": ["Mo +0.61"], "dipole_D": 0.01, "symmetry_number": 12}, "GeH3Cl": {"spin": "singlet", "reacting_bonds": ["Ge–Cl 2.15 Å, order 1.01"], "charges_e": ["Ge +0.33"], "dipole_D": 2.04, "symmetry_number": 3}}, "reaction_enthalpy_at_298_K_kJ_mol": {"ωB97M-V": -249.2, "PW6B95-D3(BJ)": -229.0, "PBE0-D3(BJ)": -226.1, "r²SCAN-D4": -199.0, "CCSD(T)": -230.0, "range": "50.2 kJ/mol, 22% of their mean size", "signs": "agree"}, "of_which_zero_point_kJ_mol": 7.0, "reaction_entropy_at_298_K_J_mol_K": -1.9, "ωB97M-V_reaction_free_energy_at_1_bar_kJ_mol": {"100 °C": -248.3, "200 °C": -247.6, "300 °C": -246.8, "400 °C": -245.9}, "paths": [{"whole_spin": "triplet", "tries": 72, "path": "The lowest found. A lower one may exist.", "stages": [{"no_barrier": "On the potential the free reactants can fall together into the products' complex with no barrier. ωB97X-D3(BJ) single points at 15 places on that approach, from +8 to -304 kJ/mol over those molecules in their lowest spins, show none over 4 kJ/mol, though one between two of them wouldn't show, and that functional and basis tend to bind more than ωB97M-V does."}], "lowest_complexes_found": [{"what": "the products' complex", "enthalpy_over_the_free_reactants_at_298_K_kJ_mol": {"ωB97M-V": -279.4, "PW6B95-D3(BJ)": -257.5, "PBE0-D3(BJ)": -253.1, "r²SCAN-D4": -221.9, "range": "57.5 kJ/mol, 23% of their mean size", "signs": "agree"}, "entropy_at_298_K_J_mol_K": -143.1, "parting": ["Mo–Cl 2.66 Å, order 0.38"], "forming": ["Ge–Cl 2.20 Å, order 0.82"], "charge_on_the_first_reactants_atoms_e": -0.24, "spin_on_them": 1.99}]}], "rates": {"no_saddle": "The methods enter only by the reaction's free energy, so their agreement says nothing of the rate's error.", "°C": [100, 200, 300, 400], "log10_rate_constant_cm3_per_molecule_and_s": {"hard spheres": [-9.5, -9.5, -9.4, -9.4]}, "ωB97M-V_log10_chance_per_collision": [0.0, 0.0, 0.0, 0.0], "ωB97M-V_limited_at_300_°C_by": "the reactants' meeting, so this is only a ceiling, and the need to line up can make the real rate far lower"}, "run_times": ["search over shapes, conformers and spins, with the learned potential OrbMol-v2, 4 runs (4 to 6 atoms): 11 to 19 s each on 4 vCPUs (AMD EPYC, Intel Xeon).", "ωB97X-D3(BJ) relaxations and vibrations, and single points in four functionals, in PySCF, 2 runs (5 to 6 atoms): 1,090 to 1,621 s each on 16 vCPUs (AMD EPYC).", "ωB97X-D3(BJ) relaxations and vibrations, and single points in four functionals, in PySCF, 2 runs (4 to 5 atoms): 32 to 82 s each on 4 vCPUs (AMD EPYC).", "search for a reaction's path, with the learned potential OrbMol-v2 (10 atoms): 168 s on 16 vCPUs (AMD EPYC).", "ωB97X-D3(BJ) single points along a path, in PySCF (10 atoms): 1,904 s on 8 vCPUs (AMD EPYC).", "ωB97X-D3(BJ) relaxation of a complex, its vibrations, and single points in four functionals, in PySCF (10 atoms): 1,523 s on 8 vCPUs (AMD EPYC).", "CCSD(T) in a triple-zeta basis, and MP2 in that and a quadruple-zeta one, in PySCF, 2 runs (5 to 6 atoms): 1,144 to 2,445 s each on 16 vCPUs (AMD EPYC, Intel Xeon).", "CCSD(T) in a triple-zeta basis, and MP2 in that and a quadruple-zeta one, in PySCF, 2 runs (4 to 5 atoms): 41 to 65 s each on 4 vCPUs (AMD EPYC)."]}